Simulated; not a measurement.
{"formula": "Sr5Rh2Ag", "space_group": "I4/mcm", "property": "Bader charges", "method": {"name": "r²SCAN, with Bader's analysis of the density", "program": "our DFT code", "known_error": "In our tests on over 100 crystals, our DFT code's and VASP's mean charges of an element differed by 0.01 e in the median, and by about 0.3 e at most, in perchlorates, where our DFT code's match a calculation with all the electrons."}, "notes": ["A Bader charge is not an oxidation state: in a salt it's usually smaller, and in an alloy it also counts how the atoms share the space.", "Our own script averages the atoms' charges, and gives any maximum of the density on a bond between two like atoms of a non-metal or metalloid to those atoms.", "Electrons between the atoms, as in an electride, count as an atom's unless the density has a maximum there."], "values": {"mean_charges_e": {"Sr": 1.14, "Rh": -1.96, "Ag": -1.76}, "mean_basin_volumes_Å3": {"Sr": 24.6, "Rh": 39.0, "Ag": 52.6}}, "structure": {"cell": {"a": 8.158, "c": 15.243}, "sites": [["Sr", "4c", 0, 0, 0], ["Sr", "16l", 0.1698, 0.6698, 0.1326], ["Rh", "8h", 0.384, 0.884, 0], ["Ag", "4a", 0, 0, 0.25]], "relaxed_in": "r²SCAN", "starting_structure": "a guess, made by putting other elements into another crystal's structure, and relaxing or resizing it with learned potentials"}, "ground_state": {"method": "r²SCAN", "program": "our DFT code", "energy_above_hull_meV_per_atom": 0, "magnetic_order": "none"}, "run_times": {"this_property": ["Our DFT code, r²SCAN single point with Bader charges (16 atoms, 200 k-points): 17 s on 16 vCPUs (Intel Xeon)."]}}